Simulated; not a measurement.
{"formula": "La5BiS4", "space_group": "I4/mmm", "property": "Bader charges", "method": {"name": "r²SCAN+rVV10, with Bader's analysis of the density", "program": "our DFT code", "known_error": "In our tests on over 100 crystals, our DFT code's and VASP's mean charges of an element differed by 0.01 e in the median, and by about 0.3 e at most, in perchlorates, where our DFT code's match a calculation with all the electrons."}, "notes": ["Sites are numbered by element in the order of the structure's list, and are given only where an element's atoms differ by 0.05 e or more.", "A Bader charge is not an oxidation state: in a salt it's usually smaller, and in an alloy it also counts how the atoms share the space.", "Our own script averages the atoms' charges, and gives any maximum of the density on a bond between two like atoms of a non-metal or metalloid to those atoms.", "Electrons between the atoms, as in an electride, count as an atom's unless the density has a maximum there.", "The values leave out spin–orbit coupling."], "values": {"mean_charges_e": {"La": 1.57, "Bi": -1.54, "S": -1.57}, "charges_of_unlike_sites_e": {"La1": 1.46, "La2": 1.58, "La3": 1.6, "S1": -1.54, "S2": -1.6}, "mean_basin_volumes_Å3": {"La": 23.4, "Bi": 39.2, "S": 30.0}}, "structure": {"cell": {"a": 4.285, "c": 30.105}, "sites": [["La", "2a", 0, 0, 0], ["La", "4e", 0, 0, 0.2013], ["La", "4e", 0, 0, 0.3934], ["Bi", "2b", 0, 0, 0.5], ["S", "4e", 0, 0, 0.1026], ["S", "4e", 0, 0, 0.2977]], "relaxed_in": "r²SCAN+rVV10", "starting_structure": "a guess, made by putting other elements into a known structure and scaling its cell"}, "ground_state": {"method": "r²SCAN+rVV10", "program": "our DFT code", "energy_above_hull_meV_per_atom": 102, "magnetic_order": "none"}, "run_times": {"this_property": ["Our DFT code, r²SCAN+rVV10 single point with Bader charges (10 atoms, 324 k-points): 34 s on 4 vCPUs (AMD EPYC)."]}}